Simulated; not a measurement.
{"material": "amorphous As₃₉Si₁₄S₂₈.₇Se₁₈.₃", "family": "chalcogenide glasses", "design": {"Ge": 0, "As": 39, "Sb": 0, "Si": 14, "Ga": 0, "chalcogens": {"S": 61, "Se": 39}}, "nominal_atomic_percent": {"As": 39, "Si": 14, "S": 28.67, "Se": 18.33}, "method": "One small cell of this glass, which a learned potential quenched from the melt. r²SCAN-D3 in the DFT code relaxed the atoms without spin, in a cell whose volume the potential had set, and HSE06 was run on the result. A gap lies between a cell's highest filled and lowest empty levels at Γ. The gap without tail states leaves about four orbitals per hundred atoms out of each band. The formation energy is from the elements' crystals, with no correction. The quench is many orders of magnitude faster than any real melt's, and the glass has no hydrogen or pores, so a deposited film may be denser or lighter. This composition may crystallise or unmix when it is really melted. In tests r²SCAN-D3 lowered the potential's resting cells by 20 to 75 meV/atom, so the potential's structures are approximate.", "check_against_measurements": "None of these values has been checked against measurements.", "atoms_in_the_cell": {"As": 30, "S": 22, "Se": 14, "Si": 11}, "shows_crystalline_order": false, "formation_energy_ev_per_atom": -0.229, "r2scan_gap_ev": 1.596, "r2scan_gap_without_tail_states_ev": 2.018, "hse06_gap_ev": 2.102, "hse06_gap_without_tail_states_ev": 2.539, "relaxation": {"converged": true, "steps": 9, "energy_change_ev": -0.769, "largest_force_left_ev_per_angstrom": 0.035}, "structure_from_the_learned_potential": {"cubic_cell_side_angstrom": 13.189, "positions_angstrom": {"As": [[12.752, 5.362, 10.633], [0.384, 2.92, 0.575], [7.736, 9.031, 4.782], [8.726, 12.997, 2.684], [11.952, 3.754, 4.963], [10.294, 10.639, 12.138], [1.918, 5.319, 11.467], [1.84, 3.455, 3.775], [11.662, 3.883, 12.459], [13.179, 1.784, 4.031], [8.508, 1.962, 4.054], [9.975, 8.643, 1.913], [11.069, 7.113, 3.66], [8.226, 7.228, 0.785], [0.961, 0.995, 6.212], [0.84, 4.9, 1.966], [7.125, 8.801, 12.324], [7.494, 5.367, 8.266], [11.279, 8.449, 13.009], [11.626, 4.843, 2.698], [12.042, 12.74, 8.84], [1.549, 10.834, 8.269], [11.493, 11.716, 0.889], [12.823, 10.633, 9.907], [8.442, 8.304, 7.053], [13.078, 11.94, 6.72], [10.624, 9.541, 7.02], [6.351, 3.633, 6.905], [1.958, 2.876, 11.847], [9.168, 6.0, 6.521]], "S": [[4.721, 8.945, 9.662], [2.967, 10.012, 4.003], [11.452, 1.949, 11.306], [5.301, 2.519, 8.611], [0.065, 12.654, 12.963], [5.651, 8.137, 4.854], [10.334, 0.447, 1.193], [5.923, 4.493, 11.445], [9.478, 11.371, 7.747], [0.165, 11.591, 3.576], [8.023, 5.49, 4.578], [5.008, 8.902, 0.065], [12.992, 3.823, 8.971], [1.806, 8.656, 7.605], [7.753, 3.608, 1.156], [5.19, 5.515, 2.737], [2.915, 12.764, 1.815], [1.946, 8.51, 11.234], [6.918, 11.055, 5.413], [0.856, 0.503, 9.49], [6.208, 2.217, 3.971], [4.63, 2.659, 0.976]], "Se": [[2.932, 5.678, 9.266], [8.454, 1.078, 6.287], [4.576, 5.088, 6.2], [1.234, 9.388, 0.92], [10.25, 11.849, 4.179], [0.887, 4.702, 5.587], [3.045, 0.202, 5.304], [11.441, 8.822, 9.169], [6.918, 1.224, 11.604], [3.32, 11.695, 11.807], [9.755, 6.793, 12.16], [8.719, 3.595, 9.32], [0.107, 7.926, 4.255], [8.131, 10.797, 0.039]], "Si": [[5.982, 3.565, 2.356], [2.832, 7.962, 9.35], [3.855, 9.487, 11.552], [1.832, 11.573, 0.365], [6.299, 2.988, 12.889], [2.284, 11.99, 3.695], [0.153, 2.274, 10.377], [6.693, 2.958, 10.155], [1.03, 9.656, 3.158], [5.957, 6.062, 4.668], [8.737, 12.062, 5.858]]}}, "structure_relaxed_by_dft": {"cubic_cell_side_angstrom": 13.189, "positions_angstrom": {"As": [[12.57, 5.373, 10.644], [0.339, 2.979, 0.494], [7.677, 9.118, 4.816], [8.645, 12.728, 2.706], [12.103, 3.912, 5.076], [10.258, 10.635, 11.994], [1.746, 5.377, 11.515], [1.882, 3.419, 3.67], [11.547, 3.881, 12.476], [13.118, 1.87, 4.017], [8.54, 1.828, 3.944], [10.002, 8.536, 1.669], [10.946, 7.038, 3.428], [8.234, 7.037, 0.687], [1.012, 0.972, 6.149], [0.833, 4.925, 1.963], [7.021, 8.669, 12.348], [7.696, 5.47, 8.476], [11.188, 8.396, 12.673], [11.685, 4.762, 2.74], [12.104, 12.815, 8.726], [1.626, 10.859, 8.21], [11.402, 11.577, 0.88], [12.881, 10.698, 9.823], [8.374, 8.438, 7.128], [13.088, 11.907, 6.638], [10.586, 9.568, 6.967], [6.606, 3.753, 7.057], [1.941, 2.953, 11.789], [9.19, 6.166, 6.619]], "S": [[4.667, 9.053, 9.693], [2.746, 9.885, 4.112], [11.45, 1.941, 11.351], [5.572, 2.569, 8.702], [13.149, 12.631, 13.042], [5.617, 8.15, 5.085], [10.202, 0.301, 1.234], [6.221, 4.562, 11.539], [9.484, 11.4, 7.806], [0.204, 11.748, 3.41], [8.051, 5.533, 4.728], [4.911, 9.003, 0.092], [12.839, 3.874, 8.998], [1.794, 8.639, 7.619], [7.87, 3.502, 1.323], [5.299, 5.49, 2.815], [3.099, 12.468, 1.71], [1.88, 8.47, 11.229], [6.844, 11.182, 5.432], [0.903, 0.532, 9.518], [6.262, 2.135, 4.061], [4.702, 2.743, 0.972]], "Se": [[2.882, 5.681, 9.365], [8.713, 1.116, 6.227], [4.7, 5.059, 6.35], [1.052, 9.337, 0.927], [10.159, 11.556, 4.234], [1.152, 4.682, 5.573], [3.07, 0.212, 5.171], [11.492, 8.877, 9.068], [7.099, 1.265, 11.69], [3.006, 11.688, 11.656], [9.509, 6.86, 11.818], [8.998, 3.627, 9.393], [12.935, 8.11, 4.326], [8.05, 10.772, 13.033]], "Si": [[6.041, 3.501, 2.453], [2.812, 7.967, 9.373], [3.742, 9.514, 11.563], [1.716, 11.504, 0.369], [6.452, 3.015, 12.977], [2.319, 11.932, 3.619], [0.134, 2.3, 10.366], [6.976, 3.009, 10.236], [0.844, 9.707, 3.169], [5.984, 6.075, 4.765], [8.734, 12.065, 5.93]]}}, "run_times": ["a learned potential's quench at 0.5 K/ps in LAMMPS, 4 melts to a run, 4 runs (399 to 401 atoms): 6,047 to 6,168 s each on 4 vCPUs (AMD EPYC).", "a learned potential's quench of 6 small cells in LAMMPS (81 atoms): 267 s on 4 vCPUs (AMD EPYC).", "r²SCAN-D3 relaxation, 6 runs (77 to 82 atoms): 57 to 310 s each on 16 vCPUs (AMD EPYC, Intel Xeon).", "r²SCAN-D3 single point, 6 runs (77 to 82 atoms): 11 to 37 s each on 16 vCPUs (AMD EPYC, Intel Xeon).", "HSE06 single point, 6 runs (77 to 82 atoms): 25 to 60 s each on 16 vCPUs (AMD EPYC, Intel Xeon)."]}